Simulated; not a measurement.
{"material": "Pm-3m TiRu(111) on P2₁/m PbTi₃O₇(001)", "family": "metals on semiconductors and insulators", "design": {"substrate": "PbTi3O7", "film": "TiRu", "fit": 1}, "method": "One abrupt interface between two stoichiometric slabs in vacuum, at 0 K, with the film strained to the substrate. Each crystal was relaxed beforehand in r²SCAN+rVV10 in VASP. The learned potential PET-MAD ranked its faces and endings, and with D3 chose the arrangement, and but for a ferromagnet set the film's thinning and inner displacements and each slab's far face, which DFT holds as they are. r²SCAN+rVV10 in our DFT code (PAW, 480 eV, dipole correction) relaxed up to 6 Å on each side of the interface, and the same atoms of each slab alone, for up to three pairs of endings. The values are those of the pair with the highest work of separation less what its two cuts cost in the potential. Band edges are those of the unstrained bulk crystals in HSE06, plus any spin–orbit shift from r²SCAN in VASP, lined up by the atoms' potentials in each slab's middle, and followed to the interface along any field there.", "check_against_measurements": {"summary": "The barriers were compared with published measurements on 249 pairs, whatever face was measured and with a pair's two barriers related by its measured gap, and were 0.45 eV off for electrons and 0.53 for holes (root mean square), with the largest misses on wide gaps. Their differences between two substrates under one metal beat predicting none, though for electrons only narrowly without the gaps of over 5 eV, but those between two metals on one substrate didn't: they were 0.44 eV off against 0.38, though 70% of those measured at 0.2 eV or more had the right sign. The works were compared with those of 62 pairs, mostly from liquid drops on ceramics or glass and then raised by 28% (the median by which the solid metals' calculated surface energies exceed their liquids' measured surface tensions), and were 0.76 J/m² too high on average, most of all on nitrides, SiC and diamond, and their differences were worse than predicting none (1.04 against 0.54 J/m²). The dipole is unchecked. Where two metals' barriers were calculated to differ by 0.65 eV or more, the measured difference was typically a third of that, so a ranking of metals is the calculation's, and may not hold in real contacts. The 25 electron barriers that were calculated at 0.6 eV or less, with 1.5 eV or more for holes, were 0.5 eV too low on average. About a fifth of the library was added after this comparison: most of its magnets, ordered alloys and semimetals, every crystal of over 24 atoms, and those with Pr, Nd or a noble gas. Eleven electron barriers with those metals, seven of them Cr's, were then 0.77 eV off, or 0.43 without Cr on BN, which was 2.2 eV too low. Three more were stopped unfinished.", "properties": {"electron barrier": {"bar": "missed, with an error in a change of substrate of 0.63 eV, against a bar of 0.40 and 1.31 for predicting no change", "least_change_taken_as_resolved": "0.65 eV"}, "hole barrier": {"bar": "missed, with an error in a change of substrate of 0.80 eV, against a bar of 0.40 and 1.71 for predicting no change", "least_change_taken_as_resolved": "0.8 eV"}}, "failed": {"a barrier's change between two metals on one substrate": "an error of 0.44 eV, against a bar of 0.40 and 0.38 for predicting no change", "work of separation": "an error in a change of 1.04 J/m², against a bar of 0.45 and 0.54 for predicting no change"}}, "warnings": ["Nothing tests whether the two crystals would react, or whether this interface could be grown. Other faces, endings or oxygen contents can give very different values."], "caution": "Some of these results are doubtful; see the notes after them.", "substrate": {"formula": "PbTi3O7", "space_group": "P2_1/m", "lattice_lengths_A": [6.585, 3.808, 10.722], "face": "(001)", "cells_in_the_ending": 1, "outer_planes_before_relaxing": "PbO, TiO at 0.9 Å, O at 1.3 Å, O₂ at 2.5 Å", "hse06_gap_eV": 3.29, "spin_orbit_coupling_included": true, "bare_ionisation_energy_eV": 6.08, "bare_electron_affinity_eV": 2.8}, "film": {"formula": "TiRu", "space_group": "Pm-3m", "lattice_lengths_A": [3.064, 3.064, 3.064], "face": "(111)", "cells_in_the_ending": 1, "outer_planes_before_relaxing": "Ru, Ti at 0.9 Å, Ru at 1.8 Å, Ti at 2.7 Å", "bare_work_function_eV": 4.26}, "fit": "3 cells of TiRu(111) on 2 of PbTi₃O₇(001), with [11-2] along [1-10], in 50.1 Å² and 130 atoms; the film is strained by +1.5% and +1.3% in the plane and −1.1% along its normal", "values": {"electron_barrier_eV": 0.95, "hole_barrier_eV": 2.34, "work_of_separation_J_per_m2": 2.64, "shortest_distance_across_A": 1.93, "interface_dipole_eV": 0.52}, "standard_errors": {"work_of_separation_J_per_m2": 0.18, "electron_barrier_eV": 0.29, "hole_barrier_eV": 0.29, "interface_dipole_eV": 0.66, "shortest_distance_across_A": 0.06}, "definitions": {"electron_barrier_eV": "The substrate's conduction edge less the Fermi level.", "hole_barrier_eV": "The Fermi level less the substrate's valence edge.", "work_of_separation_J_per_m2": "The energy to part the interface into two relaxed slabs, with the film still strained.", "shortest_distance_across_A": "The shortest distance between an atom of the substrate and one of the film.", "interface_dipole_eV": "How far joining raises the film's levels against the substrate's, from where a common vacuum level puts them.", "standard_errors": "Rough allowances for tied endings, a field in a slab or charge in r²SCAN's bands. They aren't statistical, and leave out the method's own error."}, "search": ["the learned potential PET-MAD, with D3's dispersion, relaxed 32 placings of 4 pairs of endings, and has a work of separation of 2.57 J/m² for this one", "PbTi₃O₇ ends, before relaxing and in one cell of its face, in PbO, TiO at 0.9 Å, O at 1.3 Å, O₂ at 2.5 Å", "TiRu ends, before relaxing and in one cell of its face, in Ru, Ti at 0.9 Å, Ru at 1.8 Å, Ti at 2.7 Å"], "other_endings": ["in the same DFT with PbTi₃O₇ ending in O, TiO at 0.8 Å, O at 1.0 Å, Ti at 1.6 Å and TiRu ending in Ti, Ru at 0.9 Å, Ti at 1.8 Å, Ru at 2.7 Å, which ranks 0.33 J/m² behind: electron barrier 0.45 eV, hole barrier 2.84 eV, dipole −0.82 eV and work of separation 2.30 J/m²", "in the same DFT with TiRu ending in Ti, Ru at 0.9 Å, Ti at 1.8 Å, Ru at 2.7 Å, which ranks 0.36 J/m² behind: electron barrier 1.52 eV, hole barrier 1.76 eV, dipole −0.79 eV and work of separation 2.27 J/m²", "another pair of endings ties with the first, in this ranking or in the potential's alone, so its values could have come first"], "bonding": "shortest distance across 1.93 Å (Ti–O, the film's atom first); contacts within 1.17 times their covalent radii and 0.7 Å of both atoms' shortest: Ti–O 4.0 per nm² at 1.93 Å, Ru–O 4.0 per nm² at 2.02–2.04 Å, Ru–Pb 6.0 per nm² at 2.70–2.96 Å, Ti–Pb 2.0 per nm² at 3.13 Å", "structure": {"cell_A": [[3.808, 6.585, 0.0], [-3.808, 6.585, 0.0], [0.0, 0.0, 46.08]], "symbols": "O Ti O O Ti O O Ti O O Ti O O Pb Ti O O O O Ti Pb O O Ti O O Ti O O Ti O O Ti O O Pb Ti O O O O Ti Pb O O Ti O O Ti O O Ti O O Ti O O Pb Ti O O O O Ti Pb O O Ti O O Ti O O Ti O O Ti O O Pb Ti O O O O Ti Pb O Ti Ru Ti Ru Ti Ru Ti Ru Ti Ru Ti Ru Ti Ru Ti Ru Ti Ru Ti Ru Ti Ru Ti Ru Ti Ru Ti Ru Ti Ru Ti Ru Ti Ru Ti Ru Ti Ru Ti Ru Ti Ru", "substrate_atoms": 88, "positions_from_the_learned_potential_A": [[-2.85, 7.47, 6.55], [0.96, 5.83, 7.27], [0.96, 3.87, 7.03], [2.86, 5.77, 7.57], [0.96, 2.3, 7.82], [-0.95, 8.57, 8.41], [-2.85, 6.56, 9.03], [2.86, 6.42, 9.44], [0.95, 2.86, 9.82], [-0.95, 11.4, 10.16], [-0.95, 9.48, 10.29], [-0.95, 7.53, 10.95], [-0.95, 9.74, 12.11], [0.95, 4.88, 12.36], [-0.95, 7.86, 12.9], [-2.86, 8.07, 13.18], [2.86, 6.07, 13.38], [0.95, 4.05, 14.55], [-0.95, 8.64, 14.75], [0.95, 2.26, 15.04], [2.86, 5.24, 15.57], [-2.86, 6.97, 15.82], [0.95, 2.64, 17.0], [-2.86, 7.25, 17.62], [0.95, 5.33, 17.91], [-0.95, 7.33, 18.02], [0.95, 3.7, 18.59], [-0.95, 10.03, 19.05], [-2.86, 8.2, 19.5], [-0.95, 7.94, 19.96], [0.95, 4.31, 20.52], [2.86, 6.31, 20.64], [-0.95, 10.98, 20.93], [-0.96, 9.01, 21.57], [-0.95, 11.27, 22.74], [0.97, 6.38, 22.94], [-0.95, 9.4, 23.49], [0.95, 2.99, 23.83], [-0.94, 7.6, 23.98], [0.74, 5.62, 25.25], [-0.95, 10.11, 25.38], [0.92, 3.89, 25.58], [-0.93, 6.95, 26.1], [0.89, 3.5, 27.41], [0.96, 7.47, 6.55], [-2.85, 5.83, 7.27], [0.96, 10.46, 7.03], [-0.95, 5.77, 7.57], [0.96, 8.89, 7.82], [-0.95, 1.98, 8.41], [0.95, 6.56, 9.03], [-0.95, 6.42, 9.44], [0.95, 9.45, 9.82], [-0.95, 4.82, 10.16], [-0.95, 2.9, 10.29], [2.86, 7.53, 10.95], [-0.95, 3.15, 12.11], [0.95, 11.46, 12.36], [2.86, 7.86, 12.9], [0.95, 8.07, 13.18], [-0.95, 6.07, 13.38], [0.95, 10.63, 14.55], [-0.95, 2.05, 14.75], [0.95, 8.84, 15.04], [-0.95, 5.24, 15.57], [0.95, 6.97, 15.82], [0.95, 9.23, 17.0], [0.95, 7.25, 17.62], [-2.86, 5.33, 17.91], [2.86, 7.33, 18.02], [0.95, 10.29, 18.59], [-0.95, 3.44, 19.05], [0.95, 8.2, 19.5], [2.86, 7.94, 19.96], [0.95, 10.9, 20.52], [-0.95, 6.31, 20.64], [-0.95, 4.39, 20.93], [-0.95, 2.42, 21.53], [-0.95, 4.65, 22.71], [-2.87, 6.42, 22.89], [-0.96, 2.71, 23.5], [0.94, 9.56, 23.8], [2.86, 7.55, 23.84], [-2.66, 5.65, 25.12], [-0.97, 3.39, 25.4], [0.98, 10.53, 25.54], [3.04, 7.03, 27.19], [0.93, 10.55, 27.41], [0.56, 11.42, 39.53], [1.83, 4.83, 38.69], [3.1, 7.03, 38.02], [0.56, 11.42, 37.08], [1.83, 4.83, 36.23], [3.1, 7.03, 35.34], [0.56, 11.42, 34.46], [1.83, 4.83, 33.59], [3.09, 7.03, 32.69], [0.56, 11.42, 31.86], [1.84, 4.81, 30.93], [3.09, 7.02, 30.16], [0.53, 11.45, 29.06], [1.8, 4.94, 28.57], [0.56, 7.03, 39.53], [-1.98, 7.03, 38.69], [-0.71, 9.22, 38.02], [0.56, 7.03, 37.08], [-1.98, 7.03, 36.23], [-0.71, 9.22, 35.34], [0.56, 7.03, 34.46], [-1.98, 7.03, 33.59], [-0.71, 9.22, 32.68], [0.55, 7.02, 31.86], [-2.01, 7.03, 30.96], [-0.72, 9.23, 30.17], [0.62, 7.02, 29.26], [-2.03, 7.04, 28.59], [0.56, 2.64, 39.53], [1.83, 9.22, 38.69], [-0.71, 4.83, 38.02], [0.56, 2.64, 37.08], [1.83, 9.22, 36.23], [-0.71, 4.83, 35.34], [0.56, 2.64, 34.46], [1.83, 9.22, 33.59], [-0.71, 4.83, 32.68], [0.56, 2.63, 31.87], [1.84, 9.24, 30.93], [-0.72, 4.82, 30.17], [0.53, 2.6, 29.06], [1.8, 9.11, 28.57]], "relaxed_positions_A": [[-2.85, 7.47, 6.55], [0.96, 5.83, 7.27], [0.96, 3.87, 7.03], [2.86, 5.77, 7.57], [0.96, 2.3, 7.82], [-0.95, 8.57, 8.41], [-2.85, 6.56, 9.03], [2.86, 6.42, 9.44], [0.95, 2.86, 9.82], [-0.95, 11.4, 10.16], [-0.95, 9.48, 10.29], [-0.95, 7.53, 10.95], [-0.95, 9.74, 12.11], [0.95, 4.88, 12.36], [-0.95, 7.86, 12.9], [-2.86, 8.07, 13.18], [2.86, 6.07, 13.38], [0.95, 4.05, 14.55], [-0.95, 8.64, 14.75], [0.95, 2.26, 15.04], [2.86, 5.24, 15.57], [-2.86, 6.97, 15.82], [0.95, 2.64, 17.0], [-2.86, 7.25, 17.62], [0.95, 5.33, 17.91], [-0.95, 7.33, 18.02], [0.95, 3.7, 18.59], [-0.95, 10.03, 19.05], [-2.86, 8.2, 19.5], [-0.95, 7.94, 19.96], [0.95, 4.31, 20.52], [2.86, 6.31, 20.64], [-0.95, 10.98, 20.93], [-0.96, 9.01, 21.56], [-0.95, 11.26, 22.74], [0.97, 6.4, 22.97], [-0.95, 9.41, 23.5], [0.96, 2.98, 23.84], [-0.94, 7.6, 24.0], [0.73, 5.63, 25.2], [-0.95, 10.11, 25.37], [0.93, 3.9, 25.58], [-0.93, 6.93, 26.11], [0.87, 3.54, 27.42], [0.96, 7.47, 6.55], [-2.85, 5.83, 7.27], [0.96, 10.46, 7.03], [-0.95, 5.77, 7.57], [0.96, 8.89, 7.82], [-0.95, 1.98, 8.41], [0.95, 6.56, 9.03], [-0.95, 6.42, 9.44], [0.95, 9.45, 9.82], [-0.95, 4.82, 10.16], [-0.95, 2.9, 10.29], [2.86, 7.53, 10.95], [-0.95, 3.15, 12.11], [0.95, 11.46, 12.36], [2.86, 7.86, 12.9], [0.95, 8.07, 13.18], [-0.95, 6.07, 13.38], [0.95, 10.63, 14.55], [-0.95, 2.05, 14.75], [0.95, 8.84, 15.04], [-0.95, 5.24, 15.57], [0.95, 6.97, 15.82], [0.95, 9.23, 17.0], [0.95, 7.25, 17.62], [-2.86, 5.33, 17.91], [2.86, 7.33, 18.02], [0.95, 10.29, 18.59], [-0.95, 3.44, 19.05], [0.95, 8.2, 19.5], [2.86, 7.94, 19.96], [0.95, 10.9, 20.52], [-0.95, 6.31, 20.64], [-0.95, 4.39, 20.93], [-0.95, 2.41, 21.52], [-0.95, 4.64, 22.71], [-2.88, 6.43, 22.93], [-0.96, 2.72, 23.51], [0.94, 9.56, 23.81], [2.86, 7.56, 23.86], [-2.66, 5.64, 25.13], [-0.97, 3.42, 25.4], [0.98, 10.53, 25.55], [3.01, 7.07, 27.22], [0.92, 10.6, 27.43], [0.58, 11.45, 39.53], [1.84, 4.86, 38.7], [3.11, 7.06, 38.02], [0.57, 11.45, 37.08], [1.84, 4.86, 36.23], [3.11, 7.06, 35.34], [0.57, 11.45, 34.46], [1.84, 4.86, 33.59], [3.1, 7.06, 32.71], [0.56, 11.46, 31.86], [1.84, 4.82, 30.95], [3.11, 7.06, 30.19], [0.52, 11.52, 29.08], [1.81, 4.95, 28.56], [0.58, 7.06, 39.53], [-1.97, 7.05, 38.7], [-0.7, 9.25, 38.02], [0.57, 7.06, 37.08], [-1.97, 7.06, 36.23], [-0.7, 9.25, 35.34], [0.57, 7.06, 34.46], [-1.97, 7.06, 33.59], [-0.7, 9.25, 32.69], [0.57, 7.06, 31.85], [-1.99, 7.06, 30.98], [-0.71, 9.25, 30.18], [0.63, 7.06, 29.26], [-2.08, 7.07, 28.55], [0.58, 2.67, 39.53], [1.84, 9.25, 38.7], [-0.7, 4.86, 38.02], [0.57, 2.67, 37.08], [1.84, 9.25, 36.23], [-0.7, 4.86, 35.34], [0.57, 2.67, 34.46], [1.84, 9.25, 33.59], [-0.7, 4.86, 32.69], [0.56, 2.66, 31.86], [1.84, 9.3, 30.95], [-0.71, 4.86, 30.18], [0.51, 2.61, 29.07], [1.8, 9.17, 28.55]], "largest_force_eV_per_A": 0.028}, "notes_on_the_results": {"known_limit": "The crystals have begun to react or mix, which the values include, where atoms have lost at least half of their shortest bonds to their own crystal and are bonded to the other: 1 Pb of PbTi₃O₇ (from O to Ru). Against measurements of liquid metals on crystals with a gap, this method's works of separation did worse than predicting no change. They are those of ideal, clean faces, and can be many times the measured ones, above all on diamond, SiC and nitrides. Where a line on other endings gives only their values, their warnings weren't printed. Such an ending may have a field, charge in its bands, next to no gap or rearranged atoms, as about half of those in a test of junctions did.", "warnings": ["The interface has rearranged, moving an atom of O in PbTi₃O₇ by 2.3 Å. The work includes that, and another search could end elsewhere."]}, "run_times": ["structure search with the learned potential PET-MAD and D3 (130 atoms): 338 s on 16 vCPUs (AMD EPYC).", "r²SCAN+rVV10 potentials and edges of a bulk crystal in our DFT code (22 atoms): 18 s on 16 vCPUs (AMD EPYC).", "HSE06 band edges of a bulk crystal in our DFT code (22 atoms): 10 s on 60 vCPUs (AMD EPYC).", "r²SCAN+rVV10 relaxation of a slab in our DFT code, 7 runs (42 to 130 atoms): 46 to 1,236 s each on 16 vCPUs (AMD EPYC, Intel Xeon).", "r²SCAN+rVV10 single point of a slab in our DFT code, 3 runs (130 atoms): 179 to 245 s each on 60 vCPUs (AMD EPYC).", "r²SCAN+rVV10 single point of a slab in our DFT code, 4 runs (42 to 88 atoms): 29 to 131 s each on 16 vCPUs (AMD EPYC, Intel Xeon)."]}